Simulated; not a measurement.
{"title": "Electromigration barriers: the Ni interstitial in NiSi2", "crystal": {"formula": "NiSi2", "structure": "fluorite", "space group": "Fm-3m (225)", "note": "Which defect holds an excess of Si is unsure. ", "r²SCAN conventional cell's edges in Å, and its angles": [5.386, 5.386, 5.386, 90.0, 90.0, 90.0]}, "method": "Plane-wave PAW DFT in our DFT code, in a periodic cell of 96 sites, at the perfect crystal's lattice at 0 K, with no spin–orbit coupling or zero-point energy. The learned potential PET-MAD proposed the starting structures, and gives none of the values. Structures and vibrations are r²SCAN's, without spin, with 0.25 eV of Gaussian smearing and k-points about 0.21 Å⁻¹ apart. Energies are single points on an interpolated mesh that is three times as fine, extrapolated from 0.15 eV of smearing to none, each with a search for lower electronic and magnetic states at 0.41 Å⁻¹. PBEsol and RPBE take those structures, scaled to their own volumes of the crystal. The smooth cutoff's middle is 480 eV in r²SCAN and 360 eV in the others. Each energy is corrected to zero pressure, by r²SCAN's stress and bulk modulus.", "lab_check": "This method missed its lab check. The main method differed from the measured values of 12 energies of vacancies' formation and migration by 12% on average; 5 elements' activation energies of self-diffusion by 3% on average; 5 elements' diffusion coefficients at high temperatures by a factor of 6.9 on average (all too low); 7 tracers' activation energies in compounds by 27% on average (5 too high); and 4 tracers' diffusion coefficients in compounds by a factor of 110 on average (all too low). Those are in Al, Co, Cu, Mo, MoSi2, Ni2Si, Ni3Al, NiAl, TiAl and W, and we found no firm value for Ru, Rh or Ir. Only the compounds' tracers were outside our limits. Compounds were taken as exactly stoichiometric, though a slight excess of one element can move their energies by more than these misses.", "our_tests": "In r²SCAN, in five or six crystals of high symmetry, cells of over twice the size moved 24 single defects' formation energies by 2% on average (0.13 eV at most), and 10 vacancies' barriers by 2% (0.08 eV). One of those cells' 9 searches for an interstitial missed its lowest form, by 0.2 eV. Denser k-points moved such energies by under 1% on average, and prefactors by up to threefold. A second search, on another potential, repeated 20 of 20 defects' barriers, and VASP's single points differed on 13 by under 1% on average (0.04 eV at most). A search can still miss a lower form or route. ", "about": "As this defect travels it carries 1 Ni atom with it. A migration barrier is the highest saddle of the lowest route found on which the defect advances without end, over the lowest form that has the same atoms, which needn't lie on that route. How much it carries depends on its number too, so the activation energy adds its formation energy, with atoms taken from or given to the bulk. That is an effective energy at 300 °C, with the chemical potentials that the bulk's single defects set at the exact composition. Rates are from classical harmonic transition-state theory, with the forms in equilibrium with each other, and are poor for barriers under about 0.15 eV. All methods use r²SCAN's vibrations of all the free atoms, in which any mode under 1.0 THz counts as that, but for a saddle's unstable one. Diffusion is that of a walk on the listed hops. A hop with no prefactor of its own takes that of r²SCAN's limiting one, and a form with no vibrations of its own takes the entropy of r²SCAN's lowest. The walk's count of parallel paths can be threefold off. The temperatures stand for a working chip, an accelerated test and the hottest step in making its wiring, at zero pressure. The current's force isn't calculated here. Lengths are in Å, volumes in Å³, charges in e and moments in μB. Bader charges are rough, and are left out where the program found their basins unstable.", "search": {"about": "The potential tried the extra atom's hops, alone and in exchange with a neighbour. The defect could have at most two further misplaced atoms or empty sites, within about 5 Å. It sought no saddle over 7 eV. r²SCAN screened the likely hops by single points, and refined the lowest routes by climbing-image elastic bands.", "on the potential": {"forms": 5, "elastic bands": 40}, "in r²SCAN": {"single points": 4, "relaxations": 2, "elastic bands": 1}}, "effective formation energy of its lowest form, eV": {"r²SCAN": 2.89, "PBEsol": 2.2, "RPBE": 2.19, "spread": "0.71 eV, or 29% of their mean size"}, "supercell": [[-10.7722, 0.0, 0.0], [0.0, 0.0, -10.7722], [0.0, -10.7722, 0.0]], "perfect crystal, in r²SCAN": {"Si": {"mean Bader charge": 0.49, "mean Bader volume": 12.9}, "Ni": {"mean Bader charge": -0.98, "mean Bader volume": 13.2}}, "forms, with energies over each method's lowest": [{"form": 1, "energy, eV": {"r²SCAN": 0.0, "PBEsol": 0.0, "RPBE": 0.0}, "in r²SCAN": {"parts": [{"part": "Ni interstitial", "neighbours": {"Si": "8 at 2.41", "Ni": "6 at 2.71"}, "Bader charge": -0.13, "Bader volume": 9.9}], "structure": {"elements, in order": "Si64Ni33", "positions": [[-9.4707, -6.6878, -6.6876], [-6.729, -4.0338, -4.0338], [-4.0366, -6.7288, -6.7286], [-1.3552, -4.031, -4.0308], [-1.3523, -4.0337, -6.7288], [-9.4293, -1.3524, -4.0338], [-9.4294, -1.3493, -6.7287], [-6.7289, -9.4295, -4.0367], [-1.3523, -6.7292, -4.0338], [-9.4293, -4.0337, -1.3522], [-9.4294, -4.0337, -4.0338], [-6.729, -1.3524, -1.3523], [-9.4297, -6.7287, -1.3497], [-6.7288, -4.0365, -9.4294], [-6.7289, -4.0368, -6.7286], [-4.031, -1.3552, -4.0308], [-4.0339, -1.3524, -6.7289], [-1.3524, -9.4293, -4.0338], [-1.3494, -9.4295, -6.7287], [-9.4295, -6.7289, -4.0366], [-6.7289, -6.7288, -4.0366], [-4.0308, -4.031, -1.3551], [-4.0309, -4.0311, -4.0308], [-1.3554, -1.3552, -1.3552], [-1.3553, -1.355, -4.0308], [-9.4295, -9.4297, -1.3496], [-9.4293, -9.4295, -4.0367], [-6.7288, -6.7287, -1.3497], [-4.0339, -6.7292, -1.3523], [-1.3523, -4.0338, -9.429], [-1.3553, -4.0309, -1.3551], [-9.4295, -1.3494, -9.4294], [-9.4293, -1.3523, -1.3523], [-6.6873, -9.4707, -9.4709], [-1.3498, -6.7286, -9.4294], [-9.4295, -4.0367, -6.7286], [-9.4296, -4.0365, -9.4294], [-6.729, -1.3492, -6.7288], [-6.6878, -9.4703, -6.6877], [-4.0338, -6.7292, -4.0338], [-6.729, -1.3525, -4.0338], [-4.0339, -9.4291, -1.3522], [-4.0339, -9.4292, -4.0338], [-1.3522, -6.7292, -1.3523], [-6.7291, -4.0338, -1.3522], [-4.0339, -1.3524, -9.4291], [-4.0309, -1.3553, -1.3551], [-1.3496, -9.4296, -9.4294], [-1.3523, -9.4292, -1.3522], [-9.4712, -6.6873, -9.4711], [-6.6872, -6.6874, -9.4709], [-4.034, -4.0337, -6.7288], [-4.034, -4.0337, -9.4291], [-1.3522, -1.3523, -6.7289], [-1.3523, -1.3524, -9.429], [-9.4706, -9.4703, -6.6876], [-9.4711, -9.4708, -9.471], [-6.6877, -6.6878, -6.6877], [-6.7288, -9.4297, -1.3496], [-4.0365, -6.7288, -9.4294], [-6.7289, -1.3493, -9.4293], [-4.0366, -9.4296, -6.7286], [-4.0365, -9.4297, -9.4294], [-1.3496, -6.7288, -6.7287], [-5.3642, -8.0792, -8.0791], [-2.6932, -5.381, -8.0789], [-0.0047, -2.6931, -8.0789], [-2.693, -8.0792, -5.3812], [-0.023, -5.3633, -5.363], [-0.0047, -8.0793, -2.6931], [-8.0792, -5.3643, -8.0791], [-5.3815, -2.693, -8.079], [-2.693, -0.005, -8.0789], [-8.0791, -8.0791, -5.3649], [-5.3631, -5.3633, -5.363], [-2.693, -2.693, -5.3809], [-0.023, -0.0229, -5.363], [-5.3814, -8.0792, -2.6932], [-2.693, -5.3813, -2.6929], [-0.0051, -2.693, -2.693], [-2.693, -8.0791, -0.0047], [-0.0231, -5.363, -0.023], [-8.0793, -0.0212, -8.0792], [-8.0791, -2.693, -5.3813], [-5.3633, -0.023, -5.363], [-8.0792, -5.3811, -2.6931], [-5.381, -2.6933, -2.6929], [-2.6933, -0.0048, -2.6929], [-8.0791, -8.0791, -0.0225], [-5.363, -5.3632, -0.0229], [-2.693, -2.6931, -0.0048], [-0.0232, -0.0232, -0.0229], [-8.0792, -0.0051, -2.6932], [-8.0792, -2.6929, -0.0047], [-5.3631, -0.0231, -0.0228], [2.6926, -8.0782, -8.0831], [-0.022, -8.0791, -8.0792]]}}}, {"form": 2, "energy, eV": {"r²SCAN": 1.44, "PBEsol": 1.33, "RPBE": 1.18}, "in r²SCAN": {"parts": ["Ni on Si's site", {"part": "Si interstitial", "neighbours": {"Ni": "1 at 2.14, 3 at 2.40", "Si": "3 at 2.39, 3 at 2.61, 1 at 2.73"}}], "the parts' distances from each other, from an antisite's lattice site": [1.78]}}], "hops, with energies likewise": [{"hop": 1, "from form": 2, "to form": 1, "moves": ["Ni goes 2.24 Å, from Si's site to off the sites", "Si goes 1.76 Å along about ⟨111⟩, from off the sites to Si's site"], "saddle, eV": {"r²SCAN": 1.66, "PBEsol": 1.57, "RPBE": 1.38}, "r²SCAN Vineyard prefactor from form 1, THz": 0.051}], "directions": {"in any direction": {"the hops in one period of r²SCAN's route, each in some orientation and sense": [1, 1], "limiting hop": {"r²SCAN": 1, "PBEsol": 1, "RPBE": 1}, "migration barrier, eV": {"r²SCAN": 1.66, "PBEsol": 1.57, "RPBE": 1.38, "spread": "0.28 eV, or 18% of their mean size"}, "activation energy, with its formation, eV": {"r²SCAN": 4.55, "PBEsol": 3.77, "RPBE": 3.57, "spread": "0.98 eV, or 25% of their mean size"}, "r²SCAN migration volume": 5.3, "rates": {"r²SCAN unstable mode, i THz": 2.1, "r²SCAN Vineyard prefactor from form 1, in the fixed cell, THz": 0.051, "doubt": "This prefactor is under a hundredth of our hops' median, as the saddle stiffens the fixed cell's vibrations. We haven't tested whether the harmonic approximation holds there, so these rates may be far off.", "prefactor with thermal expansion, as used, THz": 0.47, "log10 of the passages over one such saddle each way, per second, over the number of defects in the lowest form": {"100 °C": {"r²SCAN": -10.7, "PBEsol": -9.5, "RPBE": -7.0, "spread": 3.7}, "300 °C": {"r²SCAN": -2.9, "PBEsol": -2.1, "RPBE": -0.5, "spread": 2.4}, "400 °C": {"r²SCAN": -0.7, "PBEsol": -0.1, "RPBE": 1.3, "spread": 2.0}}}, "log10 of the defect's own diffusion coefficient at 300 °C, in cm²/s": {"r²SCAN": -17.3, "PBEsol": -16.5, "RPBE": -14.9}, "limiting saddle, in r²SCAN": {"moving atoms": [{"element": "Ni", "off the straight line": 0.15, "neighbours": {"Si": "1 at 2.15, 2 at 2.24, 1 at 2.38", "Ni": "1 at 2.35, 2 at 2.41"}, "Bader charge": -0.5, "Bader volume": 12.5}, {"element": "Si", "off the straight line": 0.05, "neighbours": {"Ni": "1 at 2.15, 1 at 2.30, 2 at 2.46", "Si": "2 at 2.36, 1 at 2.40, 1 at 2.69, 2 at 2.75"}, "Bader charge": 0.28, "Bader volume": 11.5}], "structure": {"elements, in order": "Si64Ni33", "positions": [[-8.589, -5.8181, -5.8182], [-6.8282, -4.1356, -4.1357], [-3.9684, -6.7566, -6.7566], [-1.3523, -4.025, -4.025], [-1.3404, -4.0484, -6.7391], [-9.4391, -1.326, -4.0165], [-9.4529, -1.2911, -6.7475], [-6.6918, -9.4629, -4.0046], [-1.3404, -6.739, -4.0485], [-9.4391, -4.0165, -1.3261], [-9.3965, -4.0024, -4.0024], [-6.7404, -1.3713, -1.3713], [-9.4529, -6.7474, -1.2911], [-6.6918, -4.0046, -9.4629], [-6.7078, -4.0139, -6.6928], [-4.0552, -1.3813, -4.0526], [-4.0349, -1.3598, -6.7343], [-1.3688, -9.4426, -4.0321], [-1.3697, -9.4487, -6.745], [-9.4822, -6.8071, -3.8724], [-6.7078, -6.6928, -4.0139], [-4.0552, -4.0526, -1.3814], [-4.0278, -4.0549, -4.0549], [-1.3693, -1.3568, -1.3569], [-1.3578, -1.356, -4.0387], [-9.4273, -9.4379, -1.3282], [-9.4421, -9.4485, -4.0093], [-6.7138, -6.742, -1.3354], [-4.0349, -6.7343, -1.3598], [-1.3688, -4.0321, -9.4426], [-1.3578, -4.0387, -1.356], [-9.4273, -1.3282, -9.4379], [-9.4241, -1.3507, -1.3507], [-6.7415, -9.4351, -9.4352], [-1.3697, -6.745, -9.4488], [-9.4822, -3.8723, -6.8071], [-9.4421, -4.0092, -9.4485], [-6.7137, -1.3353, -6.742], [-6.7254, -9.4374, -6.7117], [-4.0264, -6.7502, -4.0368], [-6.7326, -1.3298, -4.0416], [-4.0538, -9.4463, -1.3546], [-4.0379, -9.4275, -4.0429], [-1.3711, -6.7359, -1.331], [-6.7327, -4.0416, -1.3298], [-4.0538, -1.3546, -9.4463], [-4.0796, -1.38, -1.38], [-1.3936, -9.4764, -9.4764], [-1.3879, -9.4654, -1.3394], [-9.4545, -6.7066, -9.4087], [-6.7254, -6.7116, -9.4374], [-4.0265, -4.0367, -6.7502], [-4.0379, -4.0428, -9.4275], [-1.3711, -1.331, -6.7359], [-1.3879, -1.3394, -9.4655], [-9.4545, -9.4087, -6.7066], [-9.4452, -9.4396, -9.4396], [-6.6376, -6.8018, -6.8019], [-6.7372, -9.4189, -1.3419], [-4.0244, -6.7358, -9.437], [-6.7372, -1.3419, -9.419], [-4.0244, -9.437, -6.7358], [-4.0493, -9.456, -9.4561], [-1.2591, -6.7473, -6.7474], [-5.347, -8.1154, -8.1155], [-2.6797, -5.3812, -8.0902], [-0.0583, -2.6365, -8.1273], [-2.6797, -8.0902, -5.3812], [-0.0096, -5.333, -5.333], [-0.0583, -8.1273, -2.6366], [-8.0128, -5.2408, -8.137], [-5.3648, -2.6773, -8.0891], [-2.7241, -0.0228, -8.0984], [-8.0128, -8.1369, -5.2409], [-5.3094, -5.4186, -5.4186], [-2.6839, -2.6971, -5.3933], [-0.0212, -0.0007, -5.3718], [-5.3648, -8.0891, -2.6773], [-2.6839, -5.3932, -2.6971], [-0.0149, -2.6745, -2.6745], [-2.7241, -8.0983, -0.0228], [-0.0212, -5.3718, -0.0008], [-8.0803, 0.003, -8.073], [-8.0979, -2.5951, -5.392], [-5.3523, -0.0118, -5.3888], [-8.0979, -5.392, -2.5952], [-5.4269, -2.7429, -2.7429], [-2.7261, -0.0312, -2.6996], [-8.0803, -8.073, 0.003], [-5.3523, -5.3887, -0.0118], [-2.7261, -2.6995, -0.0313], [-0.0126, -0.0328, -0.0329], [-8.0773, 0.0, -2.67], [-8.0773, -2.67, 0.0], [-5.4007, -0.0266, -0.0267], [1.8733, -7.3249, -7.325], [-0.1372, -8.1823, -8.1823]]}}}}, "for reference, copper's vacancy, calculated alike": {"migration barrier, eV": {"r²SCAN": 0.81, "PBEsol": 0.82, "RPBE": 0.69}, "activation energy, with its formation, eV": {"r²SCAN": 1.96, "PBEsol": 2.07, "RPBE": 1.68}}, "run_times": ["r²SCAN relaxation of the crystal, and its stresses in each functional, in our DFT code (3 atoms): 18 s on 16 vCPUs (AMD EPYC).", "r²SCAN relaxation in our DFT code, 2 runs (96 to 97 atoms): 11 to 56 s each on 16 vCPUs (AMD EPYC).", "r²SCAN single point, with a search for lower electronic states, in our DFT code, 2 runs (96 to 97 atoms): 15 to 18 s each on one H200.", "PBEsol single point, with a search for lower electronic states, in our DFT code, 4 runs (96 to 97 atoms): 12 to 18 s each on one H200.", "RPBE single point, with a search for lower electronic states, in our DFT code, 4 runs (96 to 97 atoms): 13 to 18 s each on one H200.", "r²SCAN vibrations in our DFT code, 4 runs (96 to 97 atoms): 13 to 393 s each on one H200.", "search for forms and paths on a learned potential (97 atoms): 780 s on 16 vCPUs (AMD EPYC).", "r²SCAN single points on proposed structures in our DFT code (97 atoms): 114 s on 16 vCPUs (AMD EPYC).", "r²SCAN relaxation in our DFT code (97 atoms): 11 s on one H200.", "r²SCAN climbing-image elastic band in our DFT code (97 atoms): 34 s on one H200.", "r²SCAN single point, with a search for lower electronic states, in our DFT code, 2 runs (97 atoms): 17 to 21 s each on one H100."]}